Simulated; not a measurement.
{"property": "how strain changes a point defect's energies", "host": "wurtzite GaN", "formula": "GaN", "defect": "B on a site of Ga paired with F on a site of N", "symbol": "B_Ga–F_N", "method": "Plane-wave PAW DFT, in a supercell of 156 sites with one k-point away from Γ, Gaussian smearing of 0.01 eV and no symmetry, at 0 K and without vibrations, dispersion or spin–orbit coupling. Each charge starts from its own lowest site, structure and spin, which a search of many sites, rebonded shapes and random moves had found in r²SCAN and HSE06, without strain and with an older build. HSE06 relaxed the atoms to 0.005 eV/Å without strain, and to 0.01 at each strain of the series. DD-r²SCAN and r²SCAN each moved the atoms again, without strain. Each method has its own lattice and elastic constants, and its cutoff's middle is 510 eV in HSE06, 570 eV in DD-r²SCAN and 570 eV in r²SCAN. DD-r²SCAN is a dielectric-dependent global hybrid on r²SCAN, whose 18.4% of exact exchange is the inverse of r²SCAN's optical permittivity. G₀W₀ gives only the slope of the host's gap, on r²SCAN's orbitals and lattice and among 6×6×2 k-points, and warned that its gap or screening isn't converged. Each relaxed cell was searched for lower electronic states. A strained one starts from the unstrained structure and magnetic order, so another form may come lower under strain. Dipoles come from the stress less the perfect supercell's, averaged over the defect's own symmetry. Charged formation energies have Kumagai and Oba's correction, with r²SCAN's static permittivity and its slope in the strain. Their dipoles take the band edge's own slope, in place of the program's estimated offset.", "known_error": "Against measurements, and as a share of their mean size, HSE06 missed the volumes of 12 dopants in Si, Ge, GaAs and diamond by 20% on average, the pressure shifts of 16 levels in Si, Ge, GaAs and InP by 19%, and the traceless dipoles of 6 defects in Si and diamond by 26%, with every clear sign right. Most of those levels' shifts are largely the band's own. No other host was checked, and so no oxide or nitride.", "definitions": "Strain and stress are positive in tension. The conventional cell's a lies along x and its b in the plane of x and y, and tensors are listed as xx, yy, zz, yz, xz and xy. The elastic dipole is minus the formation energy's slope in the strain, with the atoms' chemical potentials fixed. The relaxation volume is that energy's slope in the pressure, where 1 Å³ is 6.24 meV/GPa. It's the crystal's change of volume at a fixed number of sites. An atom's listed neighbours are only its nearest, and may leave out bonds that are over about a tenth longer. A charged defect's values depend on where its electrons go, and have the Fermi level tied to the valence band's top unless they name the conduction band. Where a strain splits either edge, dipoles and slopes take its mean, while the series takes the highest valence state and the lowest conduction one. Under biaxial strain the crystal is a film on the named plane with a free face, and under uniaxial stress a bar along the named direction with free sides, both by linear elasticity. Slopes are for the printed orientation under each equivalent plane or direction. The series takes at each sign the one that lowers the energy most, as if the defect could turn. Each charge is oriented and turned by itself, so the difference of two charges' printed slopes needn't be a level's. The values hold only for the printed form and its copies under the host's symmetry. Any form on an unlike site or along an unlike bond (basal instead of along c, or the reverse) wasn't strained, though it can lie close in energy and have slopes of the other sign.", "notes": [], "host_crystal": {"space_group": "P6_3mc", "a_b_c_Å": {"HSE06": [3.185, 3.185, 5.178], "DD-r²SCAN": [3.171, 3.171, 5.157], "r²SCAN": [3.184, 3.184, 5.184]}, "volume_per_atom_Å3": {"HSE06": 11.37, "DD-r²SCAN": 11.23, "r²SCAN": 11.38}, "bulk_modulus_GPa": {"HSE06": 199, "DD-r²SCAN": 209, "r²SCAN": 196}, "elastic_constants_in_HSE06_GPa": {"C11": 368, "C12": 134, "C13": 96, "C33": 402, "C44": 101, "C66": 117}, "band_gap_eV": {"HSE06": 3.22, "DD-r²SCAN": 3.81, "r²SCAN": 2.37}, "gap_under_pressure_meV_per_GPa": {"HSE06": 38.6, "DD-r²SCAN": 37.6, "r²SCAN": 35.7, "G₀W₀": 46.2}, "dipole_to_add_per_unit_charge_for_the_conduction_band_in_HSE06_eV": [5.9, 5.9, 11.2, 0.0, 0.0, 0.0]}, "states": [{"charge": 2, "net_spin_μB": 0, "structure_in_HSE06": {"point_group_within_0.1_Å": "m", "in_words": "One F has 3 Ga at 2.08 to 2.14 Å, and lies 0.27 Å from a site of N, which in the perfect crystal has 4 neighbours at a mean 1.95 Å. One B has 3 N at 1.52 to 1.53 Å, and lies 0.54 Å from a site of Ga, which in the perfect crystal has 4 neighbours at a mean 1.95 Å. The host's other largest moves are N by 0.32 Å, N by 0.31 Å and N by 0.31 Å.", "nearest_atoms_Å": ["F 1.13 -0.65 -0.45", "B -1.13 0.65 0.45", "N -0.76 1.96 -0.23", "N -2.08 -0.32 -0.23", "N -0.78 0.45 1.92", "Ga 2.70 0.48 0.31", "Ga 0.94 -2.58 0.31", "Ga 0.94 -0.54 -2.58"]}, "Bader_charges_and_volumes_in_HSE06": "F -0.82 e and 12.7 Å³; B +2.23 e and 2.2 Å³; the perfect host's Ga +1.69 e and 9.1 Å³; the perfect host's N -1.69 e and 13.7 Å³", "elastic_dipole_eV": {"HSE06": [1.4, -4.3, -12.4, 2.4, -4.1, -4.9], "DD-r²SCAN": [1.2, -4.5, -13.0, 2.4, -4.1, -5.0], "r²SCAN": [2.0, -3.5, -12.1, 2.3, -3.9, -4.7]}, "relaxation_volume_Å3": {"HSE06": -4.1, "DD-r²SCAN": -4.2, "r²SCAN": -3.7}, "relaxation_volume_with_the_Fermi_level_at_the_conduction_band_Å3": {"HSE06": 8.3, "DD-r²SCAN": 7.9, "r²SCAN": 7.7}, "slopes_of_the_formation_energy": {"meV_per_%_of_biaxial_strain": {"(0 0 1)": {"HSE06": -31, "DD-r²SCAN": -31, "r²SCAN": -42}}, "meV_per_%_of_strain_under_uniaxial_stress": {"[1 0 0], [0 1 0]": {"HSE06": -48, "DD-r²SCAN": -48, "r²SCAN": -50}, "[1 1 0]": {"HSE06": 65, "DD-r²SCAN": 66, "r²SCAN": 58}}}}, {"charge": 0, "net_spin_μB": 0, "structure_in_HSE06": {"point_group_within_0.1_Å": "3m", "in_words": "One B has 1 F at 1.43 Å and 3 N at 1.61 to 1.62 Å, and lies 0.40 Å from a site of Ga, which in the perfect crystal has 4 neighbours at a mean 1.95 Å. One F lies between the sites, with 1 B at 1.43 Å. A site of N, which in the perfect crystal has 4 neighbours at a mean 1.95 Å, is empty, with 3 Ga at 1.88 to 1.89 Å and 1 B at 2.35 Å from its middle.", "nearest_atoms_Å": ["B 0.00 0.00 -1.26", "F 0.00 0.00 0.17", "N 1.37 0.79 -1.59", "N -1.37 0.79 -1.59", "N 0.00 -1.58 -1.59", "Ga -1.49 0.87 1.85", "Ga 1.50 0.86 1.85", "Ga 0.01 -1.73 1.85"]}, "Bader_charges_and_volumes_in_HSE06": "B +2.27 e and 1.7 Å³; F -0.93 e and 10.6 Å³", "elastic_dipole_eV": {"HSE06": [-19.7, -19.7, 12.7, 0.0, 0.0, 0.0], "DD-r²SCAN": [-20.6, -20.6, 13.1, 0.0, 0.0, 0.0], "r²SCAN": [-19.6, -19.6, 12.7, 0.0, 0.0, 0.0]}, "relaxation_volume_Å3": {"HSE06": -7.1, "DD-r²SCAN": -7.1, "r²SCAN": -7.2}, "slopes_of_the_formation_energy": {"meV_per_%_of_biaxial_strain": {"(0 0 1)": {"HSE06": 455, "DD-r²SCAN": 476, "r²SCAN": 451}}, "meV_per_%_of_strain_under_uniaxial_stress": {"[1 0 0], [1 1 0], [0 1 0]": {"HSE06": 155, "DD-r²SCAN": 160, "r²SCAN": 152}}}}], "levels": [{"transition": "(+2/0)", "notes": ["These charges' lowest forms are different centres, on unlike sites, along unlike axes or with their parts exchanged. So this level and its shifts hold only if the defect can move from one to the other."], "above_the_valence_band_eV": {"HSE06": 2.73, "DD-r²SCAN": 3.01, "r²SCAN": 2.15}, "growth_of_its_distance_from_the_valence_band_meV_per_GPa": {"HSE06": -9, "DD-r²SCAN": -9, "r²SCAN": -11}, "growth_of_its_distance_from_the_conduction_band_meV_per_GPa": {"HSE06": 48, "DD-r²SCAN": 47, "r²SCAN": 46}}], "agreement_of_the_methods": "Each of the defect's volumes and slopes has 3 methods. Of the 10 that aren't close to zero, they agree on every sign, and their range is a median 6% of the largest size. They agree on the order of the charges' volumes.", "series_in_HSE06": {"hydrostatic_pressure": {"volume_change_%": [-1.5, 0.0, 1.5], "pressure_GPa": [3.09, 0.0, -2.88], "band_gap_eV": [3.341, 3.225, 3.11], "charge_+2": {"change_in_formation_energy_meV": [-80, 0, 71], "the_same_at_the_conduction_band_meV": [152, 0, -159], "mean_distance_from_F_to_its_3_nearest_Ga_Å": [2.089, 2.101, 2.113], "mean_distance_from_B_to_its_3_nearest_N_Å": [1.518, 1.524, 1.53]}, "charge_0": {"change_in_formation_energy_meV": [-140, 0, 125], "mean_distance_from_B_to_its_1_nearest_F_Å": [1.425, 1.425, 1.424], "mean_distance_from_F_to_its_1_nearest_B_Å": [1.425, 1.425, 1.424]}, "(+2/0)_between_different_centres_above_the_valence_band_eV": [2.705, 2.735, 2.762]}, "biaxial_strain_on_(0 0 1)": {"strain_%": [-2.0, -1.0, 0.0, 1.0, 2.0], "stress_GPa": [-9.77, -4.71, 0.0, 4.37, 8.4], "volume_change_per_unit_strain": 1.52, "band_gap_eV": [3.321, 3.282, 3.225, 3.094, 2.944], "rise_of_the_valence_top_beyond_its_mean_slope_meV": [15, 4, 0, 62, 137], "charge_+2": {"change_in_formation_energy_meV": [45, 28, 0, 79, 160], "the_same_at_the_conduction_band_meV": [237, 142, 0, -183, -402], "mean_distance_from_F_to_its_3_nearest_Ga_Å": [2.084, 2.092, 2.101, 2.11, 2.12], "mean_distance_from_B_to_its_3_nearest_N_Å": [1.514, 1.519, 1.524, 1.528, 1.533]}, "charge_0": {"change_in_formation_energy_meV": [-998, -478, 0, 432, 817], "mean_distance_from_B_to_its_1_nearest_F_Å": [1.427, 1.426, 1.425, 1.423, 1.423], "mean_distance_from_F_to_its_1_nearest_B_Å": [1.427, 1.426, 1.425, 1.423, 1.423]}, "(+2/0)_between_different_centres_above_the_valence_band_eV": [2.213, 2.482, 2.735, 2.912, 3.064], "notes": ["At +2%, (+2/0) lies in the conduction band, so the charge 0 isn't stable in the gap there, though the supercell holds it."]}, "uniaxial_stress_along_[1 0 0]_unless_another_is_named": {"strain_%": [-1.0, 0.0, 1.0], "stress_GPa": [-3.15, 0.0, 3.02], "volume_change_per_unit_strain": 0.52, "band_gap_eV": [3.206, 3.225, 3.166], "rise_of_the_valence_top_beyond_its_mean_slope_meV": [39, 0, 36], "charge_+2": {"direction": ["[1 1 0]", null, "[1 0 0]"], "change_in_formation_energy_meV": [11, 0, 18], "the_same_at_the_conduction_band_meV": [-27, 0, -99], "mean_distance_from_F_to_its_3_nearest_Ga_Å": [2.094, 2.101, 2.102], "mean_distance_from_B_to_its_3_nearest_N_Å": [1.521, 1.524, 1.525]}, "charge_0": {"change_in_formation_energy_meV": [-161, 0, 150], "mean_distance_from_B_to_its_1_nearest_F_Å": [1.425, 1.425, 1.424], "mean_distance_from_F_to_its_1_nearest_B_Å": [1.425, 1.425, 1.424]}, "(+2/0)_between_different_centres_above_the_valence_band_eV": [2.649, 2.735, 2.8]}}, "run_times": ["HSE06 relaxation and search for lower states of the perfect supercell, in the DFT code (156 atoms): 30 s on one H200.", "HSE06 relaxation and search for lower states, in the DFT code, 2 runs (156 atoms): 36 to 40 s each on one H200.", "HSE06 relaxations and searches for lower states under strain of the perfect supercell, in the DFT code, 3 runs (156 atoms): 46 to 88 s each on one H200.", "HSE06 relaxations and searches for lower states under strain of the perfect supercell, in the DFT code (156 atoms): 52 s on one H100.", "HSE06 relaxations and searches for lower states under strain, in the DFT code, 2 runs (156 atoms): 221 to 230 s each on one H200.", "DD-r²SCAN relaxation and search for lower states of the perfect supercell, in the DFT code (156 atoms): 40 s on one H200.", "DD-r²SCAN relaxation and search for lower states, in the DFT code, 2 runs (156 atoms): 36 to 51 s each on one H200.", "r²SCAN relaxation and search for lower states of the perfect supercell, in the DFT code (156 atoms): 181 s on 8 vCPUs (AMD EPYC).", "r²SCAN relaxation and search for lower states, in the DFT code, 2 runs (156 atoms): 179 to 225 s each on 8 vCPUs (AMD EPYC)."]}